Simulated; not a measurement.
{"material": "Fm-3m Ag(111) on P6₃/mmc Na₃As(0001)", "family": "metals on semiconductors and insulators", "design": {"substrate": "Na3As", "film": "Ag", "fit": 1}, "method": "One abrupt interface between two stoichiometric slabs in vacuum, at 0 K, with the film strained to the substrate. Indices are on the axes of each space group's standard setting. Each crystal was relaxed beforehand in r²SCAN+rVV10 in VASP. The learned potential PET-MAD ranked its faces and endings, and with D3 chose the arrangement, and but for magnetic metals and some other magnets set the film's thinning and inner displacements and each slab's far face, which DFT holds as they are. r²SCAN+rVV10 in our DFT code (PAW, 480 eV, dipole correction) relaxed up to 6 Å on each side of the interface, and the same atoms of each slab alone, for up to three pairs of endings. The values are those of the pair with the highest work of separation less the cost of its two cuts, which is the potential's less what the bare slabs gain in DFT. Band edges are those of the unstrained bulk crystals in HSE06, plus any spin–orbit shift from r²SCAN in VASP, lined up by the atoms' potentials in each slab's middle, and followed to the interface along any field there.", "check_against_measurements": {"summary": "The barriers were compared with published measurements on 249 pairs, whatever face was measured and with a pair's two barriers related by its measured gap, and were 0.45 eV off for electrons and 0.53 for holes (root mean square), with the largest misses on wide gaps. Their differences between two substrates under one metal beat predicting none, though for electrons only narrowly without the gaps of over 5 eV, but those between two metals on one substrate didn't: they were 0.44 eV off against 0.38, though 70% of those measured at 0.2 eV or more had the right sign. The works were compared with those of 62 pairs, mostly from liquid drops on ceramics or glass and then raised by 28% (the median by which the solid metals' calculated surface energies exceed their liquids' measured surface tensions), and were 0.76 J/m² too high on average, most of all on nitrides, SiC and diamond, and their differences were worse than predicting none (1.04 against 0.54 J/m²). The dipole is unchecked. Where two metals' barriers were calculated to differ by 0.65 eV or more, the measured difference was typically a third of that, so a ranking of metals is the calculation's, and may not hold in real contacts. The 25 electron barriers that were calculated at 0.6 eV or less, with 1.5 eV or more for holes, were 0.5 eV too low on average. About a fifth of the library was added after this comparison: most of its magnets, ordered alloys and semimetals, every crystal of over 24 atoms, and those with Pr, Nd or a noble gas. Eleven electron barriers with those metals, seven of them Cr's, were then 0.77 eV off, or 0.43 without Cr on BN, which was 2.2 eV too low. Three more were stopped unfinished.", "properties": {"electron barrier": {"bar": "missed, with an error in a change of substrate of 0.63 eV, against a bar of 0.40 and 1.31 for predicting no change", "least_change_taken_as_resolved": "0.65 eV"}, "hole barrier": {"bar": "missed, with an error in a change of substrate of 0.80 eV, against a bar of 0.40 and 1.71 for predicting no change", "least_change_taken_as_resolved": "0.8 eV"}}, "failed": {"a barrier's change between two metals on one substrate": "an error of 0.44 eV, against a bar of 0.40 and 0.38 for predicting no change", "work of separation": "an error in a change of 1.04 J/m², against a bar of 0.45 and 0.54 for predicting no change"}}, "warnings": ["Nothing tests how far the two crystals would react in time, or whether this interface could be grown. Other faces, endings or oxygen contents can give very different values."], "caution": "Some of these results are doubtful; see the notes after them.", "substrate": {"formula": "Na3As", "space_group": "P6_3/mmc", "lattice_lengths_A": [5.011, 5.011, 8.929], "face": "(0001)", "cells_in_the_ending": 1, "outer_planes_before_relaxing": "Na, NaAs at 1.5 Å", "on_the_relaxed_bare_face": "each element's outermost atom lies at a depth of 0.0 Å for Na and 1.4 Å for As", "hse06_gap_eV": 0.72, "r2scan_rvv10_gap_without_spin_orbit_coupling_eV": 0.69, "spin_orbit_coupling_included": true, "bare_ionisation_energy_eV": 2.91, "bare_electron_affinity_eV": 2.19}, "film": {"formula": "Ag", "space_group": "Fm-3m", "lattice_lengths_A": [4.083, 4.083, 4.083], "face": "(111)", "cells_in_the_ending": 1, "outer_planes_before_relaxing": "Ag, Ag at 2.4 Å", "note": "The lattice lengths are the unstrained crystal's, and the bare levels the strained film's.", "bare_work_function_eV": 4.51}, "fit": "3 cells of Ag(111) on 1 of Na₃As(0001), with [11-2] along [11-20], in 21.7 Å² and 35 atoms; the film is strained by +0.2% and +0.2% in the plane and +0.0% along its normal", "values": {"electron_barrier_eV": -0.22, "hole_barrier_eV": 0.93, "work_of_separation_J_per_m2": 0.68, "shortest_distance_across_A": 2.64, "interface_dipole_eV": 2.53}, "standard_errors": {"electron_barrier_eV": 0.22, "hole_barrier_eV": 0.22, "interface_dipole_eV": 0.22}, "definitions": {"electron_barrier_eV": "The substrate's conduction edge less the Fermi level.", "hole_barrier_eV": "The Fermi level less the substrate's valence edge.", "work_of_separation_J_per_m2": "The energy to part the interface into two relaxed slabs, with the film still strained.", "shortest_distance_across_A": "The shortest distance between an atom of the substrate and one of the film.", "interface_dipole_eV": "How far joining raises the film's levels against the substrate's, from where a common vacuum level puts them.", "standard_errors": "Rough allowances for tied endings, a field in a slab, charge in r²SCAN's bands or a semimetal's gap on the k-mesh. They aren't statistical, and leave out the method's own error."}, "search": ["the learned potential PET-MAD, with D3's dispersion, relaxed 32 placings, and has a work of separation of 0.78 J/m² for this one", "Na₃As ends, before relaxing and in one cell of its face, in Na, NaAs at 1.5 Å"], "other_endings": [], "bonding": "shortest distance across 2.64 Å (Ag–Na, the film's atom first); contacts within 1.17 times their covalent radii and 0.7 Å of both atoms' shortest: Ag–Na 13.8 per nm² at 2.64–3.34 Å, Ag–As 4.6 per nm² at 2.95 Å", "structure": {"cell_A": [[5.011, 0.0, 0.0], [-2.505, 4.339, 0.0], [0.0, 0.0, 46.08]], "symbols": "Na Na As Na Na Na As Na Na Na As Na Na Na As Na Na Na As Na Ag Ag Ag Ag Ag Ag Ag Ag Ag Ag Ag Ag Ag Ag Ag", "substrate_atoms": 20, "positions_from_the_learned_potential_A": [[0.0, 2.89, 6.86], [-2.5, 4.34, 8.36], [2.51, 1.44, 8.28], [-0.01, 2.89, 9.85], [2.49, 1.44, 11.27], [0.0, 0.0, 12.79], [-0.0, 2.89, 12.79], [2.51, 1.45, 14.3], [-0.0, 2.89, 15.74], [0.0, 0.0, 17.25], [2.51, 1.45, 17.25], [-0.0, 2.89, 18.76], [2.51, 1.45, 20.21], [0.0, 0.0, 21.72], [-0.0, 2.89, 21.72], [2.51, 1.44, 23.23], [0.01, 2.92, 24.61], [2.51, 4.32, 26.57], [2.52, 1.42, 26.23], [0.0, 2.86, 27.42], [-0.7, 4.29, 39.22], [2.64, 1.39, 36.87], [0.97, 1.4, 34.52], [1.79, 0.0, 32.17], [2.61, 1.4, 29.16], [-0.7, 1.4, 39.22], [0.14, 2.84, 36.87], [-1.54, 2.84, 34.52], [-0.74, 1.36, 32.18], [0.13, 2.84, 30.04], [1.81, 2.84, 39.22], [-2.37, 4.29, 36.87], [0.97, 4.29, 34.52], [1.85, 2.83, 32.18], [-2.39, 4.29, 29.8]], "relaxed_positions_A": [[0.0, 2.89, 6.86], [-2.5, 4.34, 8.36], [2.51, 1.44, 8.28], [-0.01, 2.89, 9.85], [2.49, 1.44, 11.27], [0.0, 0.0, 12.79], [0.0, 2.89, 12.79], [2.51, 1.45, 14.3], [0.0, 2.89, 15.74], [0.0, 0.0, 17.25], [2.51, 1.45, 17.25], [0.0, 2.89, 18.76], [2.51, 1.45, 20.21], [0.0, 0.0, 21.72], [0.0, 2.89, 21.72], [2.51, 1.44, 23.25], [0.01, 2.9, 24.62], [2.52, 4.32, 26.59], [2.52, 1.42, 26.24], [0.01, 2.86, 27.42], [-0.69, 4.32, 39.22], [2.65, 1.42, 36.87], [0.98, 1.43, 34.52], [1.79, 0.01, 32.18], [2.6, 1.39, 29.19], [-0.69, 1.42, 39.22], [0.14, 2.87, 36.87], [-1.53, 2.87, 34.52], [-0.74, 1.37, 32.19], [0.12, 2.84, 30.05], [1.81, 2.87, 39.22], [-2.36, 4.31, 36.87], [0.98, 4.32, 34.52], [1.85, 2.84, 32.18], [-2.39, 4.28, 29.82]], "largest_force_eV_per_A": 0.013}, "notes_on_the_results": {"known_limit": "Against measurements of liquid metals on crystals with a gap, this method's works of separation did worse than predicting no change. They are those of ideal, clean faces, and can be many times the measured ones, above all on diamond, SiC and nitrides. ", "warnings": ["The Fermi level has reached r²SCAN's own conduction band, whose carriers hold it back, so the barriers are less sure. The edges are read just behind the relaxed atoms.", "A negative barrier's size isn't reliable, since the edges were corrected after the charge had settled, and the k-mesh misses the band's extremum. It means that there is little or no barrier, and that the other is about the gap."]}, "run_times": ["structure search with the learned potential PET-MAD and D3 (35 atoms): 66 s on 16 vCPUs (AMD EPYC).", "r²SCAN+rVV10 potentials and edges of a bulk crystal in our DFT code (8 atoms): 5 s on 16 vCPUs (AMD EPYC).", "HSE06 band edges of a bulk crystal in our DFT code (8 atoms): 8 s on 16 vCPUs (Intel Xeon).", "r²SCAN+rVV10 relaxation of a slab in our DFT code, 3 runs (15 to 35 atoms): 22 to 41 s each on 16 vCPUs (AMD EPYC, Intel Xeon).", "r²SCAN+rVV10 single point of a slab in our DFT code, 3 runs (15 to 35 atoms): 13 to 68 s each on 16 vCPUs (AMD EPYC)."]}